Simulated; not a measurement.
{"formula": "Li4CuAt5", "space_group": "R3m", "property": "orbital make-up of the electronic states", "method": {"name": "r²SCAN+rVV10, with Löwdin's projections of the states", "program": "our DFT code", "known_error": "In our tests on 61 crystals, our DFT code and VASP agreed within 0.05 eV on a centre and 1 point on a share nine times in ten, but another choice of orbitals often changes a share by 10 to 60% of itself, and typically moves a centre by 0.1 eV, or by 0.3 for an early metal's d and 0.7 for a metal's p."}, "notes": ["Our DFT code projects the states on free atoms' orbitals, made orthogonal by Löwdin's method, and our own script averages over energy, so counts and shares are approximate.", "A shell's centre is the mean energy of the middle 80% of its filled states, over all its element's atoms, and its marks are the means around their 10% and 90% points. Its count includes its share of the bonds, so a formally empty shell has one too.", "Energies are from the valence-band top, and states are counted down to −12 eV, or −17 for At 6p. A shell may have gaps between its marks, so its centre is a mean and needn't be a level. Weight in a distant band can pull a mark far out, and the centre too.", "The shares of the highest filled and the lowest empty state are means over any states that are degenerate with them. Those within 0.3 eV can differ, since a flatter band nearby can outweigh that state.", "These states are calculated without spin–orbit coupling, which would split At 6p.", "The remaining notes are on the crystal's structure and ground state.", "Nearly all the compounds of At from which the hull is built are copies of like elements' compounds, so a missing competing phase is likelier than usual.", "Spin–orbit coupling, left out unless a result names it, is strong in At. In our r²SCAN tests it raised four astatides' formation energies by 0.2 eV per At atom, lowered KAtF₄'s by as much, and narrowed the astatides' gaps by up to 0.9 eV.", "The gap in r²SCAN+rVV10 is typically 20 to 30% too narrow, by our tests.", "With spin–orbit coupling a gap in r²SCAN+rVV10 is usually too narrow, so it needn't be nearer the real one than the gap without."], "caution": "Some of these results are doubtful; see the notes after them.", "structure": {"cell": {"a": 4.553, "c": 56.582}, "sites": [["Li", "3a", 0, 0, 0], ["Li", "3a", 0, 0, 0.1974], ["Li", "3a", 0, 0, 0.4015], ["Li", "3a", 0, 0, 0.5985], ["Cu", "3a", 0, 0, 0.8003], ["At", "3a", 0, 0, 0.1472], ["At", "3a", 0, 0, 0.3514], ["At", "3a", 0, 0, 0.5484], ["At", "3a", 0, 0, 0.7523], ["At", "3a", 0, 0, 0.9499]], "relaxed_in": "r²SCAN+rVV10", "starting_structure": "a guess, made by putting other elements into another crystal's structure, with its cell estimated from like compounds, by learned potentials and a fit to DFT's volumes"}, "values": {"filled_shells": {"Cu 3d": {"electrons_per_atom": 9.9, "centre_eV": -1.25, "lower_mark_eV": -2.8, "upper_mark_eV": -0.6}, "At 6p": {"electrons_per_atom": 5.6, "centre_eV": -2.69, "lower_mark_eV": -3.8, "upper_mark_eV": -1.6}}, "shares_within_0.3_eV_of_the_valence_band_top_percent": {"Cu 3d": 58, "At 6p": 40, "the rest": 2}, "shares_within_0.3_eV_of_the_conduction_band_bottom_percent": {"At 6p": 12, "Cu 3d": 1, "the rest": 88}, "shares_of_the_highest_filled_state_percent": {"Cu 3d": 56, "At 6p": 43, "the rest": 1}, "shares_of_the_lowest_empty_state_percent": {"At 6p": 7, "the rest": 93}}, "ground_state": {"method": "r²SCAN+rVV10", "program": "our DFT code", "energy_above_hull_meV_per_atom": 31, "magnetic_order": "none"}, "notes_on_the_results": {"notes": ["The rest of the states lies in shells that aren't named, such as most elements' outer s, or in no orbital, as between the atoms. At the conduction-band bottom it is so large that the named shells are a poor description. Most metals' empty p shells aren't projected on, so their neighbours' counts and shares take in part of that weight."]}, "run_times": {"this_property": ["Our DFT code, r²SCAN+rVV10 single point with density of states (10 atoms, 7×7×7 k-mesh, 14×14×14 k-mesh for the density of states): 3.8 min on 16 vCPUs (Intel Xeon)."]}}